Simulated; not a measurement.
{"formula": "YPTe", "space_group": "Pnma", "property": "effective masses", "method": {"name": "r²SCAN without spin–orbit coupling or phonons, as the bare bands' conductivity masses, averaged over each edge's carriers at 300 K", "program": "The DFT code and BoltzTraP2 26.3.1"}, "notes": ["A carrier's mass is the harmonic mean over directions.", "The distance to the next band is the least at one k-point, among the states within 0.1 eV of the edge.", "Spin–orbit coupling on its heavy atoms can change the masses markedly.", "Coordinates of k are in the reciprocal axes of the conventional cell."], "caution": "Some of these results are doubtful; see the notes after them.", "values": {"electron_mass_mₑ": 0.49, "electron_masses_by_direction_mₑ": {"along a": 0.24, "along b": 0.63, "along c": 3.1}, "electron_density_of_states_mass_mₑ": 0.95, "effective_density_of_conduction_states_at_300_K_per_cm3": 2.3e+19, "conduction_bottom_at": "zone-boundary point k = (0.5, 0, 0)", "distance_to_the_next_conduction_band_eV": 0.0, "hole_mass_mₑ": 0.76, "hole_masses_by_direction_mₑ": {"along b": 0.44, "along a": 1.2, "along c": 1.2}, "hole_density_of_states_mass_mₑ": 2.9, "effective_density_of_valence_states_at_300_K_per_cm3": 1.2e+20, "valence_top_at": "near k = (0, 0.26, 0)", "distance_to_the_next_valence_band_eV": 0.0}, "structure": {"cell": {"a": 5.775, "b": 5.69, "c": 18.205}, "sites": [["Y", "4c", 0.0149, 0.25, 0.1196], ["Y", "4c", 0.4864, 0.25, 0.8686], ["P", "8d", 0.1912, 0.0487, 0.5035], ["Te", "4c", 0.0139, 0.25, 0.3113], ["Te", "4c", 0.4884, 0.25, 0.6829]], "relaxed_in": "r²SCAN", "starting_structure": "a guess, made by putting other elements into another crystal's structure, and relaxing or resizing it with learned potentials"}, "ground_state": {"method": "r²SCAN", "program": "dft", "energy_above_hull_meV_per_atom": 67, "magnetic_order": "none"}, "notes_on_the_results": {"notes": ["Two bands meet at the conduction bottom, to within 5 meV.", "The gap of these bands, 0.16 eV, is well under HSE06's with spin–orbit coupling, 0.36, so a light band's mass is probably too light.", "The remaining notes are on the crystal's structure and ground state.", "In r²SCAN, a gap as narrow as this crystal's is often half the real one, or less."], "on_the_method": {"known_error": "These bands' gap is far from HSE06's, which our tests don't cover, and a light band's mass can then be off by a factor of two or more."}}, "run_times": {"this_property": ["r²SCAN single point with band energies, 6 runs (24 atoms, 36 k-points): from 12 s (bands at 27 k-points) to 2.1 min (bands at 320 k-points) on 16 vCPUs, summing to 7.4 min.", "r²SCAN single point with band energies (24 atoms, 36 k-points, bands at 1 k-point): 37 s on 4 vCPUs (Intel Xeon).", "BoltzTraP2, band interpolation and Boltzmann transport (24 atoms, 7 bands, 668 irreducible k-points): 13 s on 4 vCPUs (AMD EPYC).", "Together these used 2.0 vCPU-hours."]}}